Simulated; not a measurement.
{"material": "P2₁/c Bi₂O₃(010) on C2/c GdNbO₄(010)", "family": "junctions of semiconductors and insulators", "design": {"substrate": "GdNbO4", "film": "Bi2O3", "fit": 1}, "method": "One abrupt interface between two stoichiometric slabs in vacuum, at 0 K, with the film strained to the substrate. Indices are on the axes of each space group's standard setting. Each crystal was relaxed beforehand in r²SCAN+rVV10 in VASP. The learned potential PET-MAD ranked its faces and endings, and with D3 chose the arrangement, and but for magnetic metals and some other magnets set the film's thinning and inner displacements and each slab's far face, which DFT holds as they are. r²SCAN+rVV10 in our DFT code (PAW, 480 eV, dipole correction) relaxed up to 6 Å on each side of the interface, and the same atoms of each slab alone, for up to three pairs of endings. The values are those of the pair with the highest work of separation less the cost of its two cuts, which is the potential's less what the bare slabs gain in DFT. Band edges are those of the unstrained bulk crystals in HSE06, plus any spin–orbit shift, lined up by the atoms' potentials in each slab's middle, and followed to the interface along any field there. The spin–orbit shifts of Bi₂O₃ are HSE06's own, on that build. They're how far the whole zone's edges move, against the mean potential, when the coupling is turned on. The spin–orbit shifts of GdNbO₄ are from r²SCAN in VASP.", "check_against_measurements": {"summary": "The valence offsets were compared with published measurements on 103 pairs, whatever face was measured, and the conduction offsets on 40, many of them derived from measured gaps. They were 0.91 and 0.93 eV off (root mean square). Half of the valence offsets were within 0.38 eV, but 19 missed by over 1 eV, and the worst by 3.9 eV. Sorted afterwards, those with a face that is said to be made neutral by a partly filled plane, or with a warning of a field, did no better than predicting no change, and those with a gap of over 6 eV were about 1.2 eV off. The work and the dipole are unchecked. About a fifth of the library was added after this comparison: most of its magnets, ordered alloys and semimetals, every crystal of over 24 atoms, and those with Pr, Nd or a noble gas.", "properties": {"valence offset": {"bar": "missed, with a mean error in a change of 0.92 eV, against a bar of 0.35 and 1.76 for predicting no change", "least_change_taken_as_resolved": "0.95 eV"}, "conduction offset": {"bar": "missed, with a mean error in a change of 0.70 eV, against a bar of 0.35 and 1.42 for predicting no change", "least_change_taken_as_resolved": "0.95 eV"}}}, "known_limit": "Where our DFT code holds a lanthanide's 4f shell in the core, it uses pslibrary's PAW files with an added f projector. That projector was set by agreement with VASP, so a repeat in VASP isn't wholly independent. Our DFT code often warns that a k-mesh, which is shifted off Γ, lacks the crystal's symmetry. For 107 bulk crystals with that warning, the HSE06 gaps were within 0.1 eV of VASP's. Its effect on the slabs is untested.", "warnings": ["The 4f electrons of Gd are held in the core, as for a trivalent atom, by pslibrary's PAW files with an added f projector that was set by agreement with VASP.", "Nothing tests how far the two crystals would react in time, or whether this interface could be grown. Other faces, endings or oxygen contents can give very different values."], "caution": "Some of these results are doubtful; see the notes after them.", "substrate": {"formula": "GdNbO4", "space_group": "C2/c", "lattice_lengths_A": [7.089, 11.015, 5.095], "face": "(010)", "cells_in_the_ending": 1, "outer_planes_before_relaxing": "O₂, GdNb at 1.0 Å, O₂ at 2.0 Å, O₂ at 2.7 Å", "on_the_relaxed_bare_face": "each element's outermost atom lies at a depth of 0.0 Å for O, 1.0 Å for Gd and 1.1 Å for Nb", "hse06_gap_eV": 5.19, "r2scan_rvv10_gap_without_spin_orbit_coupling_eV": 4.12, "spin_orbit_coupling_included": true, "bare_ionisation_energy_eV": 8.29, "bare_electron_affinity_eV": 3.11}, "film": {"formula": "Bi2O3", "space_group": "P2_1/c", "lattice_lengths_A": [5.869, 8.058, 7.445], "face": "(010)", "cells_in_the_ending": 1, "outer_planes_before_relaxing": "BiO, BiO₂ at 1.3 Å, BiO₂ at 2.0 Å", "on_the_relaxed_bare_face": "each element's outermost atom lies at a depth of 0.0 Å for O and 0.1 Å for Bi", "note": "The lattice lengths are the unstrained crystal's, and the bare levels the strained film's.", "hse06_gap_eV": 2.94, "r2scan_rvv10_gap_without_spin_orbit_coupling_eV": 2.6, "spin_orbit_coupling_included": true, "bare_ionisation_energy_eV": 5.72, "bare_electron_affinity_eV": 2.78}, "fit": "2 cells of Bi₂O₃(010) on 3 of GdNbO₄(010), with [001] along [102], in 81.2 Å² and 244 atoms; the film is strained by +3.2% and −2.4% in the plane and +0.6% along its normal", "values": {"valence_offset_eV": 1.63, "conduction_offset_eV": -0.62, "work_of_separation_J_per_m2": 0.54, "shortest_distance_across_A": 2.19, "interface_dipole_eV": -0.94, "alignment": "straddling (type I), with the lower conduction edge in Bi₂O₃ and the higher valence edge in Bi₂O₃"}, "standard_errors": {}, "definitions": {"valence_offset_eV": "The film's valence edge less the substrate's.", "conduction_offset_eV": "The film's conduction edge less the substrate's.", "work_of_separation_J_per_m2": "The energy to part the interface into two relaxed slabs, with the film still strained.", "shortest_distance_across_A": "The shortest distance between an atom of the substrate and one of the film.", "interface_dipole_eV": "How far joining raises the film's levels against the substrate's, from where a common vacuum level puts them."}, "search": ["the learned potential PET-MAD, with D3's dispersion, relaxed 32 placings, and has a work of separation of 0.53 J/m² for this one", "GdNbO₄ ends, before relaxing and in one cell of its face, in O₂, GdNb at 1.0 Å, O₂ at 2.0 Å, O₂ at 2.7 Å", "Bi₂O₃ ends, before relaxing and in one cell of its face, in BiO, BiO₂ at 1.3 Å, BiO₂ at 2.0 Å", "the potential has no spin, and was given Y in place of Gd"], "other_endings": [], "bonding": "shortest distance across 2.19 Å (O–Gd, the film's atom first); contacts within 1.17 times their covalent radii and 0.7 Å of both atoms' shortest: O–Gd 2.5 per nm² at 2.19–2.32 Å, Bi–O 1.2 per nm² at 2.35 Å", "structure": {"cell_A": [[5.493, 5.31, 0.0], [-9.792, 5.31, 0.0], [0.0, 0.0, 56.0]], "symbols": "O O Gd Nb O O O O Nb Gd O O O O Gd Nb O O O O Nb Gd O O O O Gd Nb O O O O Nb Gd O O O O Gd Nb O O O O Nb Gd O O O O Gd Nb O O O O Nb Gd O O O O Gd Nb O O O O Nb Gd O O O O Gd Nb O O O O Nb Gd O O O O Gd Nb O O O O Nb Gd O O O O Gd Nb O O O O Nb Gd O O O O Gd Nb O O O O Nb Gd O O O O Gd Nb O O O O Nb Gd O O O O Gd Nb O O O O Nb Gd O O O Bi O Bi O O Bi O Bi O O Bi O Bi O O Bi O Bi O O Bi O Bi O O Bi O Bi O O Bi O Bi O O Bi O Bi O O Bi O Bi O O Bi O Bi O O Bi O Bi O O Bi O Bi O O Bi O Bi O O Bi O Bi O O Bi O Bi O O Bi O Bi O O Bi O Bi O O Bi O Bi O O Bi O Bi O O Bi O Bi O", "substrate_atoms": 144, "positions_from_the_learned_potential_A": [[-4.95, 4.22, 6.92], [-1.89, 6.41, 6.92], [-3.22, 7.97, 7.9], [-0.88, 5.31, 7.96], [-7.19, 4.04, 8.78], [0.35, 6.58, 8.78], [-2.25, 6.63, 9.59], [-4.19, 9.3, 9.59], [-3.42, 5.31, 10.37], [-0.68, 7.97, 10.61], [-4.64, 6.16, 11.48], [-7.3, 4.46, 11.48], [-2.03, 7.12, 12.36], [-4.42, 8.81, 12.36], [-5.97, 5.31, 13.25], [-3.22, 7.96, 13.5], [-4.38, 6.67, 14.32], [-2.07, 9.26, 14.32], [-5.02, 3.95, 15.03], [-1.83, 6.67, 15.03], [-0.68, 7.96, 15.85], [-3.42, 5.31, 16.09], [-1.87, 8.81, 16.99], [0.52, 7.12, 16.99], [-4.78, 4.47, 17.87], [-2.07, 6.15, 17.87], [-3.22, 7.96, 18.76], [-0.88, 5.31, 19.01], [-7.12, 4.01, 19.83], [0.27, 6.61, 19.83], [-2.27, 6.61, 20.53], [-4.18, 9.32, 20.53], [-3.42, 5.31, 21.35], [-0.68, 7.96, 21.6], [-4.62, 6.15, 22.5], [-7.32, 4.47, 22.5], [-2.0, 7.12, 23.39], [-4.45, 8.83, 23.38], [-5.98, 5.32, 24.22], [-3.21, 8.01, 24.48], [-4.4, 6.68, 25.27], [-2.02, 9.28, 25.25], [-4.88, 3.98, 25.9], [-1.85, 6.64, 26.11], [-0.54, 7.95, 26.73], [-3.42, 5.31, 26.88], [-1.51, 9.05, 27.83], [0.56, 7.13, 27.88], [-4.55, 9.53, 6.92], [-6.99, 6.41, 6.92], [1.47, 2.66, 7.9], [-5.97, 5.31, 7.96], [3.0, 4.04, 8.78], [-4.74, 6.58, 8.78], [-7.35, 6.63, 9.59], [0.51, 3.99, 9.59], [-8.52, 5.31, 10.37], [-5.77, 7.97, 10.61], [0.06, 0.85, 11.48], [2.89, 4.46, 11.48], [-7.13, 7.12, 12.36], [0.28, 3.5, 12.36], [4.22, 5.31, 13.25], [1.47, 2.66, 13.5], [0.32, 1.36, 14.32], [2.62, 3.95, 14.32], [-4.62, 9.26, 15.03], [-6.92, 6.67, 15.03], [-5.77, 7.96, 15.85], [-8.52, 5.31, 16.09], [2.83, 3.5, 16.99], [-4.58, 7.12, 16.99], [-4.38, 9.78, 17.87], [-7.16, 6.15, 17.87], [1.47, 2.66, 18.76], [-5.97, 5.31, 19.01], [3.07, 4.01, 19.83], [-4.82, 6.61, 19.83], [-7.37, 6.61, 20.53], [0.52, 4.01, 20.53], [-8.52, 5.31, 21.35], [-5.77, 7.96, 21.6], [0.08, 0.84, 22.5], [2.87, 4.47, 22.5], [-7.11, 7.13, 23.4], [0.29, 3.5, 23.36], [4.2, 5.3, 24.27], [1.47, 2.67, 24.52], [0.25, 1.39, 25.31], [2.69, 3.9, 25.34], [-4.48, 9.25, 26.12], [-7.0, 6.66, 26.13], [-5.72, 7.94, 26.85], [-8.5, 5.34, 27.16], [3.17, 3.69, 28.01], [-4.69, 6.85, 27.95], [0.15, 4.22, 6.92], [3.2, 6.41, 6.92], [-3.62, 2.66, 7.9], [4.22, 5.31, 7.96], [-2.1, 4.04, 8.78], [-0.05, 1.27, 8.78], [2.84, 6.63, 9.59], [-4.59, 3.99, 9.59], [1.67, 5.31, 10.37], [-1.07, 2.66, 10.61], [0.45, 6.16, 11.48], [-2.21, 4.46, 11.48], [-2.43, 1.81, 12.36], [-4.82, 3.5, 12.36], [-0.88, 5.31, 13.25], [-3.62, 2.66, 13.5], [0.72, 6.67, 14.32], [-2.47, 3.95, 14.32], [0.08, 3.95, 15.03], [-2.23, 1.36, 15.03], [-1.07, 2.66, 15.85], [1.67, 5.31, 16.09], [-2.27, 3.5, 16.99], [0.12, 1.81, 16.99], [0.32, 4.47, 17.87], [3.03, 6.15, 17.87], [-3.62, 2.66, 18.76], [4.22, 5.31, 19.01], [-2.03, 4.01, 19.83], [-0.12, 1.3, 19.83], [2.82, 6.61, 20.53], [-4.57, 4.01, 20.53], [1.67, 5.31, 21.35], [-1.07, 2.66, 21.6], [0.48, 6.15, 22.5], [-2.23, 4.47, 22.5], [-2.4, 1.78, 23.36], [-4.82, 3.52, 23.3], [-0.85, 5.31, 24.21], [-3.65, 2.65, 24.42], [0.65, 6.71, 25.23], [-2.39, 3.91, 25.23], [0.14, 3.98, 26.0], [-2.35, 1.33, 26.06], [-1.16, 2.69, 26.67], [1.58, 5.19, 27.26], [-2.14, 3.71, 27.87], [-0.1, 1.78, 27.92], [3.14, 4.42, 49.08], [-2.14, 1.18, 49.0], [-6.11, 6.77, 47.97], [-8.48, 5.88, 47.84], [-4.03, 8.74, 47.67], [-0.89, 0.84, 47.29], [3.5, 3.48, 47.22], [1.26, 2.56, 47.08], [-2.85, 8.16, 46.03], [-7.97, 5.1, 45.96], [-5.18, 7.72, 45.02], [-5.5, 5.57, 44.91], [4.03, 5.31, 43.82], [-8.87, 6.11, 43.78], [1.91, 3.41, 43.65], [-6.68, 6.01, 43.19], [-5.69, 8.63, 43.06], [-3.3, 9.42, 43.02], [0.76, 3.87, 41.9], [0.43, 1.69, 41.78], [3.18, 4.34, 41.0], [-1.99, 1.22, 40.88], [-6.05, 6.77, 39.77], [-8.44, 5.97, 39.72], [-3.93, 8.67, 39.59], [-0.83, 0.76, 39.14], [-6.12, 8.76, 39.0], [1.28, 2.66, 38.97], [-2.77, 8.21, 37.85], [-7.95, 5.08, 37.72], [-5.2, 7.74, 36.95], [-5.52, 5.55, 36.83], [4.03, 5.31, 35.71], [-8.87, 6.11, 35.67], [1.91, 3.41, 35.54], [-6.68, 6.01, 35.08], [-5.69, 8.63, 34.95], [-3.31, 9.41, 34.93], [0.72, 3.83, 33.81], [0.42, 1.65, 33.68], [2.98, 4.23, 32.86], [-2.01, 1.27, 32.87], [-6.06, 6.77, 31.73], [-8.6, 5.73, 31.49], [-3.99, 8.6, 31.5], [-0.93, 0.67, 31.17], [3.44, 3.43, 30.93], [1.32, 2.49, 30.88], [-2.79, 8.12, 29.74], [-8.58, 4.98, 29.44], [-4.5, 4.42, 49.08], [-4.29, 6.49, 49.0], [1.53, 6.77, 47.97], [-0.84, 5.88, 47.84], [-1.88, 3.43, 47.67], [-3.04, 6.15, 47.29], [-4.14, 3.48, 47.22], [-0.89, 7.87, 47.08], [-0.7, 2.85, 46.03], [-0.32, 5.1, 45.96], [-3.03, 2.41, 45.02], [2.14, 5.57, 44.91], [-3.61, 5.31, 43.82], [-1.23, 6.11, 43.78], [-5.73, 3.41, 43.65], [0.96, 6.01, 43.19], [-3.54, 3.32, 43.06], [-1.15, 4.11, 43.02], [-6.89, 3.87, 41.9], [-1.72, 7.0, 41.78], [-4.47, 4.34, 41.0], [-4.14, 6.53, 40.88], [1.59, 6.77, 39.77], [-0.79, 5.97, 39.72], [-1.78, 3.36, 39.59], [-2.98, 6.07, 39.14], [-3.97, 3.45, 39.0], [-0.87, 7.97, 38.97], [-0.62, 2.9, 37.85], [-0.3, 5.08, 37.72], [-3.05, 2.43, 36.95], [2.12, 5.55, 36.83], [-3.61, 5.31, 35.71], [-1.23, 6.11, 35.67], [-5.73, 3.41, 35.54], [0.96, 6.01, 35.08], [-3.51, 3.33, 34.96], [-1.15, 4.07, 35.06], [-6.83, 3.94, 33.8], [-1.42, 6.92, 33.56], [-4.59, 4.41, 32.89], [-4.19, 6.66, 32.73], [1.46, 6.96, 31.94], [-0.62, 6.2, 31.67], [-1.88, 3.36, 31.94], [-3.0, 5.96, 31.12], [-3.82, 3.67, 31.06], [-0.99, 8.14, 30.92], [-0.44, 3.06, 29.84], [0.64, 4.67, 29.13]], "relaxed_positions_A": [[-4.95, 4.22, 6.92], [-1.89, 6.41, 6.92], [-3.22, 7.97, 7.9], [-0.88, 5.31, 7.96], [-7.19, 4.04, 8.78], [0.35, 6.58, 8.78], [-2.25, 6.63, 9.59], [-4.19, 9.3, 9.59], [-3.42, 5.31, 10.37], [-0.68, 7.97, 10.61], [-4.64, 6.16, 11.48], [-7.3, 4.46, 11.48], [-2.03, 7.12, 12.36], [-4.42, 8.81, 12.36], [-5.97, 5.31, 13.25], [-3.22, 7.96, 13.5], [-4.38, 6.67, 14.32], [-2.07, 9.26, 14.32], [-5.02, 3.95, 15.03], [-1.83, 6.67, 15.03], [-0.68, 7.96, 15.85], [-3.42, 5.31, 16.09], [-1.87, 8.81, 16.99], [0.52, 7.12, 16.99], [-4.78, 4.47, 17.87], [-2.07, 6.15, 17.87], [-3.22, 7.96, 18.76], [-0.88, 5.31, 19.01], [-7.12, 4.01, 19.83], [0.27, 6.61, 19.83], [-2.27, 6.61, 20.53], [-4.18, 9.32, 20.53], [-3.42, 5.31, 21.35], [-0.68, 7.96, 21.6], [-4.62, 6.15, 22.5], [-7.32, 4.47, 22.5], [-2.02, 7.12, 23.4], [-4.42, 8.82, 23.4], [-5.98, 5.32, 24.26], [-3.21, 8.0, 24.52], [-4.39, 6.69, 25.32], [-2.02, 9.26, 25.3], [-4.88, 3.99, 25.93], [-1.85, 6.64, 26.16], [-0.55, 7.97, 26.77], [-3.43, 5.31, 26.99], [-1.47, 9.08, 27.89], [0.57, 7.19, 27.94], [-4.55, 9.53, 6.92], [-6.99, 6.41, 6.92], [1.47, 2.66, 7.9], [-5.97, 5.31, 7.96], [3.0, 4.04, 8.78], [-4.74, 6.58, 8.78], [-7.35, 6.63, 9.59], [0.51, 3.99, 9.59], [-8.52, 5.31, 10.37], [-5.77, 7.97, 10.61], [0.06, 0.85, 11.48], [2.89, 4.46, 11.48], [-7.13, 7.12, 12.36], [0.28, 3.5, 12.36], [4.22, 5.31, 13.25], [1.47, 2.66, 13.5], [0.32, 1.36, 14.32], [2.62, 3.95, 14.32], [-4.62, 9.26, 15.03], [-6.92, 6.67, 15.03], [-5.77, 7.96, 15.85], [-8.52, 5.31, 16.09], [2.83, 3.5, 16.99], [-4.58, 7.12, 16.99], [-4.38, 9.78, 17.87], [-7.16, 6.15, 17.87], [1.47, 2.66, 18.76], [-5.97, 5.31, 19.01], [3.07, 4.01, 19.83], [-4.82, 6.61, 19.83], [-7.37, 6.61, 20.53], [0.52, 4.01, 20.53], [-8.52, 5.31, 21.35], [-5.77, 7.96, 21.6], [0.08, 0.84, 22.5], [2.87, 4.47, 22.5], [-7.12, 7.13, 23.41], [0.3, 3.5, 23.37], [4.2, 5.3, 24.31], [1.47, 2.67, 24.55], [0.25, 1.4, 25.34], [2.68, 3.9, 25.38], [-4.49, 9.25, 26.14], [-7.0, 6.67, 26.15], [-5.74, 7.96, 26.88], [-8.51, 5.34, 27.22], [3.15, 3.71, 28.06], [-4.73, 6.89, 28.01], [0.15, 4.22, 6.92], [3.2, 6.41, 6.92], [-3.62, 2.66, 7.9], [4.22, 5.31, 7.96], [-2.1, 4.04, 8.78], [-0.05, 1.27, 8.78], [2.84, 6.63, 9.59], [-4.59, 3.99, 9.59], [1.67, 5.31, 10.37], [-1.07, 2.66, 10.61], [0.45, 6.16, 11.48], [-2.21, 4.46, 11.48], [-2.43, 1.81, 12.36], [-4.82, 3.5, 12.36], [-0.88, 5.31, 13.25], [-3.62, 2.66, 13.5], [0.72, 6.67, 14.32], [-2.47, 3.95, 14.32], [0.08, 3.95, 15.03], [-2.23, 1.36, 15.03], [-1.07, 2.66, 15.85], [1.67, 5.31, 16.09], [-2.27, 3.5, 16.99], [0.12, 1.81, 16.99], [0.32, 4.47, 17.87], [3.03, 6.15, 17.87], [-3.62, 2.66, 18.76], [4.22, 5.31, 19.01], [-2.03, 4.01, 19.83], [-0.12, 1.3, 19.83], [2.82, 6.61, 20.53], [-4.57, 4.01, 20.53], [1.67, 5.31, 21.35], [-1.07, 2.66, 21.6], [0.48, 6.15, 22.5], [-2.23, 4.47, 22.5], [-2.42, 1.79, 23.37], [-4.81, 3.51, 23.32], [-0.85, 5.31, 24.25], [-3.64, 2.65, 24.47], [0.66, 6.71, 25.28], [-2.39, 3.91, 25.27], [0.14, 3.98, 26.02], [-2.35, 1.33, 26.08], [-1.16, 2.69, 26.72], [1.55, 5.21, 27.31], [-2.14, 3.68, 27.93], [-0.09, 1.78, 27.96], [3.14, 4.39, 49.12], [-2.14, 1.15, 49.04], [-6.11, 6.74, 48.01], [-8.48, 5.84, 47.88], [-4.03, 8.71, 47.71], [-0.89, 0.81, 47.33], [3.5, 3.45, 47.26], [1.26, 2.52, 47.12], [-2.85, 8.12, 46.07], [-7.96, 5.07, 46.0], [-5.18, 7.68, 45.06], [-5.5, 5.53, 44.95], [4.03, 5.28, 43.86], [-8.87, 6.07, 43.82], [1.91, 3.38, 43.69], [-6.68, 5.98, 43.23], [-5.69, 8.59, 43.1], [-3.3, 9.39, 43.05], [0.76, 3.84, 41.94], [0.43, 1.65, 41.82], [3.18, 4.31, 41.04], [-1.99, 1.18, 40.92], [-6.05, 6.73, 39.81], [-8.44, 5.94, 39.76], [-3.93, 8.63, 39.63], [-0.83, 0.72, 39.17], [-6.12, 8.73, 39.04], [1.28, 2.62, 39.0], [-2.77, 8.17, 37.89], [-7.95, 5.05, 37.76], [-5.2, 7.7, 36.99], [-5.52, 5.52, 36.86], [4.03, 5.28, 35.75], [-8.87, 6.07, 35.71], [1.91, 3.38, 35.58], [-6.68, 5.98, 35.12], [-5.7, 8.59, 35.01], [-3.29, 9.38, 34.97], [0.71, 3.8, 33.85], [0.43, 1.62, 33.72], [3.0, 4.24, 32.9], [-2.02, 1.22, 32.93], [-6.04, 6.76, 31.79], [-8.59, 5.73, 31.56], [-3.98, 8.58, 31.56], [-0.92, 0.64, 31.24], [3.48, 3.42, 30.99], [1.32, 2.49, 30.95], [-2.78, 8.1, 29.82], [-8.59, 4.96, 29.51], [-4.5, 4.39, 49.12], [-4.29, 6.46, 49.04], [1.53, 6.74, 48.01], [-0.84, 5.84, 47.88], [-1.88, 3.4, 47.71], [-3.04, 6.12, 47.33], [-4.14, 3.45, 47.26], [-0.89, 7.83, 47.12], [-0.7, 2.81, 46.07], [-0.32, 5.07, 46.0], [-3.03, 2.37, 45.06], [2.14, 5.53, 44.95], [-3.61, 5.28, 43.86], [-1.23, 6.07, 43.82], [-5.73, 3.38, 43.69], [0.96, 5.98, 43.23], [-3.54, 3.28, 43.1], [-1.15, 4.08, 43.05], [-6.89, 3.84, 41.94], [-1.72, 6.96, 41.82], [-4.47, 4.31, 41.04], [-4.14, 6.49, 40.92], [1.59, 6.73, 39.81], [-0.79, 5.94, 39.76], [-1.78, 3.32, 39.63], [-2.98, 6.03, 39.17], [-3.97, 3.42, 39.04], [-0.87, 7.93, 39.0], [-0.62, 2.86, 37.89], [-0.3, 5.05, 37.76], [-3.05, 2.39, 36.99], [2.12, 5.52, 36.86], [-3.61, 5.28, 35.75], [-1.23, 6.07, 35.71], [-5.73, 3.38, 35.58], [0.96, 5.98, 35.12], [-3.51, 3.29, 35.01], [-1.14, 4.04, 35.09], [-6.83, 3.91, 33.84], [-1.41, 6.89, 33.61], [-4.57, 4.39, 32.92], [-4.17, 6.61, 32.79], [1.47, 6.93, 31.96], [-0.63, 6.17, 31.71], [-1.87, 3.34, 31.96], [-2.98, 5.95, 31.16], [-3.82, 3.63, 31.1], [-0.99, 8.12, 30.99], [-0.46, 3.02, 29.92], [0.54, 4.69, 29.18]], "largest_force_eV_per_A": 0.031}, "notes_on_the_results": {"warnings": ["The crystals have begun to react or mix, and the values include that. These atoms have lost at least half of their shortest bonds to their own crystal, and are bonded to the other: 1 O of Bi₂O₃ (from Bi to Gd).", "The comparison with measurements had no search of the whole zone, and took every spin–orbit shift from r²SCAN, so it doesn't test how the edges of Bi₂O₃ are found here."]}, "run_times": ["structure search with the learned potential PET-MAD and D3 (244 atoms): 652 s on 16 vCPUs (AMD EPYC).", "r²SCAN+rVV10 potentials and edges of a bulk crystal in our DFT code (12 atoms): 18 s on 16 vCPUs (AMD EPYC).", "HSE06 band edges of a bulk crystal in our DFT code (12 atoms): 48 s on 16 vCPUs (AMD EPYC).", "r²SCAN+rVV10 potentials and edges of a bulk crystal in our DFT code (20 atoms): 8 s on 16 vCPUs (AMD EPYC).", "HSE06 band edges of a bulk crystal in our DFT code (20 atoms): 19 s on 60 vCPUs (Intel Xeon).", "r²SCAN+rVV10 relaxation of a slab in our DFT code, 3 runs (144 to 244 atoms): 373 to 4,581 s each on 16 vCPUs (AMD EPYC, Intel Xeon).", "r²SCAN+rVV10 single point of a slab in our DFT code, 2 runs (144 to 244 atoms): 389 to 2,482 s each on 16 vCPUs (AMD EPYC, Intel Xeon).", "r²SCAN+rVV10 relaxation of a slab in our DFT code (100 atoms): 84 s on 16 vCPUs (Intel Xeon).", "r²SCAN+rVV10 single point of a slab in our DFT code (100 atoms): 113 s on 16 vCPUs (AMD EPYC).", "HSE06 band edges of GdNbO₄, at listed points and over the zone, in our DFT code (12 atoms): 24 s on 16 vCPUs (AMD EPYC).", "HSE06 band edges of Bi₂O₃, at listed points and over the zone, in our DFT code (20 atoms): 18 s on 16 vCPUs (AMD EPYC).", "HSE06 band edges of Bi₂O₃ over the zone, without and with spin–orbit coupling, each started from r²SCAN, in our DFT code (20 atoms): 169 s on 16 vCPUs (Intel Xeon)."]}